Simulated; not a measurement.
{"title": "The binding of C–N pairs in CuAl₂", "host": {"structure": "the θ phase", "space_group": "I4/mcm (140)", "sites_in_the_supercell": 96, "its_shortest_side_Å": 12.0}, "method": "Plane-wave PAW DFT in VASP 6.6.1, at 0 K and with no zero-point energy, in one periodic supercell of the ideal crystal. The learned potential PET-MAD proposed starts, and r²SCAN relaxed them. PBEsol and RPBE are single points on those structures, scaled to each one's own volume, and might themselves prefer others. All three share r²SCAN's corrections for a denser k-mesh and for elastic images. Relaxations were at a fixed lattice, at 420 eV on a 2×2×2 shifted mesh. The pairs' began shaken, and any symmetry that they nearly ended with was then made exact. The guests' values are from final single points at 500 eV, on a 4×4×4 shifted mesh, with Gaussian smearing of 0.2 eV extrapolated to none. The denser mesh is 6×6×6 shifted, with r²SCAN's density held, so VASP warns of its stress and forces, which aren't used. The ratios of the host's axes are r²SCAN's in our DFT code, another code. The potential relaxed 35 placings of the pair, and r²SCAN 3 of those: the nearest few, and the potential's lowest. So a lower form, or a bound one further apart, can have been missed. Sites are compared without the correction for images, in the limit where the host is rich in Al, and another composition can favour another site. No run with a guest had spin.", "definitions": "A binding energy is the total energy of the two lone guests' cells, less that of the pair's cell and the perfect one, so it's positive where they attract. It's corrected for each cell's elastic energy with its periodic images, by point dipoles in an anisotropic continuum, from r²SCAN's stresses and stiffness in all three methods. Each guest is on the site that r²SCAN found lowest for it alone, of those listed as tried, and may shift in a pair. Only the lowest place of each sort is given, and another, such as a second kind of void, can lie within 0.03 eV. The host lacks only the atoms that the guests replace. No further vacancy, antisite or third guest takes part, and nothing precipitates, though any of those may lie far lower. Spins are collinear, with no spin–orbit coupling. A relaxation volume is that by which the free crystal would swell, and a moment is that in the atom's own sphere. A guest's neighbours are the host's atoms up to 0.35 Å beyond its nearest. A lone guest's offset of under 0.1 Å from its site may only be left from a shaken start.", "lab_check": "Pairs in compounds haven't been checked against measurements.", "known_errors": "The cell's size is probably the largest error. Going from 108 to 256 atoms moved r²SCAN's binding energy of the closest pair by 0.004 eV (2%) for Al–Al in Cu and 0.005 (10%) for Cu–Cu in Al, but by 0.08 (48%) for Ti–O in Al, whose greatest fell by 0.06 (60%). So one of under about 0.1 eV may be the cell's, even where the methods agree. Relaxing at the coarser settings can leave 0.02 eV, which is 20% of a weak binding of 0.1 eV. In five cases, denser meshes moved r²SCAN's by up to 0.024 eV (at most 14% of a case's largest), and the other two methods', with the shared correction, by up to 0.04 (at most 42%). In two, a higher cutoff with harder datasets moved them by up to 0.008 eV (5%). Those tests moved a lone guest's relaxation volume by up to 1.3 Å³ (20%). A harder search with the same potential, from another seed, found no lower pair in 6 of 6 cases. All these tests were in Al or Cu, but for one of the self-consistent mesh in Mo. Halving the smearing moves a binding energy by 0.005 eV on average (5% of a weak one), and by up to 0.025. No second code has repeated these values.", "host's_volume_per_atom_Å³": {"r²SCAN": 14.35, "PBEsol": 14.46, "RPBE": 15.27}, "lone_guests_in_r²SCAN": {"C": {"site": "between the sites", "other_sites_tried_eV_above_it": {"off-centre in a vacancy of Al": 1.33, "off-centre in a vacancy of Cu": 1.42}, "neighbours_Å": "4 Al at 1.96", "Bader_charge": -2.62, "relaxation_volume_Å³": 7.5, "principal_elastic_dipoles_eV": [4.5, 4.5, 7.0]}, "N": {"site": "between the sites", "other_sites_tried_eV_above_it": {"between the sites, 3.0 Å from a vacancy of Al": 1.09, "between the sites, 2.8 Å from a vacancy of Cu": 0.42}, "neighbours_Å": "4 Al at 1.89", "Bader_charge": -2.41, "relaxation_volume_Å³": 6.1, "principal_elastic_dipoles_eV": [0.7, 6.4, 6.4]}}, "pairs": [{"distance_Å": 2.78, "binding_energy_eV": {"r²SCAN": -0.634, "PBEsol": -0.554, "RPBE": -0.466}, "of_which_the_corrections_eV": {"for_images": 0.013, "to_the_densest_mesh": 0.053}, "r²SCAN": {"shared_neighbours": 2, "change_in_relaxation_volume_Å³": 2.0, "host's_largest_move_Å": 0.21, "C": {"neighbours_Å": "2 Al at 1.93, 2 Al at 1.99", "Bader_charge": -2.52}, "N": {"neighbours_Å": "2 Al at 1.83, 2 Al at 1.90", "Bader_charge": -2.38}}}, {"distance_Å": 3.47, "binding_energy_eV": {"r²SCAN": 0.275, "PBEsol": 0.274, "RPBE": 0.213}, "of_which_the_corrections_eV": {"for_images": 0.01, "to_the_densest_mesh": 0.006}, "r²SCAN": {"shared_neighbours": 1, "change_in_relaxation_volume_Å³": -0.6, "host's_largest_move_Å": 0.48, "C": {"neighbours_Å": "1 Al at 1.93, 2 Al at 2.00, 1 Al at 2.12, 1 Al at 2.15", "Bader_charge": -2.9}, "N": {"neighbours_Å": "1 Al at 1.89, 2 Al at 1.90, 1 Al at 1.93", "Bader_charge": -2.41}}}, {"distance_Å": 4.95, "binding_energy_eV": {"r²SCAN": -0.021, "PBEsol": 0.004, "RPBE": -0.001}, "of_which_the_corrections_eV": {"for_images": 0.013, "to_the_densest_mesh": 0.032}, "r²SCAN": {"shared_neighbours": 0, "change_in_relaxation_volume_Å³": 0.4, "host's_largest_move_Å": 0.2, "C": {"neighbours_Å": "1 Al at 1.95, 3 Al at 1.96", "Bader_charge": -2.62}, "N": {"neighbours_Å": "1 Al at 1.88, 3 Al at 1.89", "Bader_charge": -2.41}}}], "greatest_binding_energy_of_these_eV": {"r²SCAN": 0.275, "PBEsol": 0.274, "RPBE": 0.213}, "the_methods'_agreement": {"the_closest_form": "repels in r²SCAN, PBEsol and RPBE", "each_method's_lowest_form": "attracts in r²SCAN, PBEsol and RPBE", "methods_that_prefer_another_form_than_r²SCAN's_by_over_0.02_eV": "none"}, "pairing_constant": {"about": "The number of pairs over the product of the lone guests' numbers, all three counted per host atom, in a dilute solution at equilibrium. It's summed over the listed forms that bind, each by its number of orientations, and has no vibrational or magnetic entropy, so it's good only to an order of magnitude at best. It's less sure where a lone guest rattles on its site, as F does in Cu, whose 24 orientations could as well count as one. The guests may not move fast enough to reach it.", "log10_at_100_°C": {"r²SCAN": 4.8, "PBEsol": 4.8, "RPBE": 4.0}, "log10_at_400_°C": {"r²SCAN": 3.1, "PBEsol": 3.1, "RPBE": 2.7}}, "atoms_near_r²SCAN's_lowest_pair_Å": "C 0.00 0.00 0.00; N 2.45 -2.45 0.10; Al 1.35 -1.35 -0.98; Al 3.67 -1.53 1.24; Al 1.53 -3.67 1.24; Al 3.54 -3.54 -1.05; Al 0.61 -0.61 1.73; Al 0.73 1.47 -1.15; Al -1.47 -0.73 -1.15; Al -1.27 1.27 1.14; Cu -0.57 -2.77 0.11; Cu 2.77 0.57 0.11; Cu 5.65 -2.62 0.07; Cu 2.62 -5.65 0.07; Al 0.50 -4.76 -1.17; Al 4.76 -0.50 -1.17; Al -2.51 -1.75 1.36; Al 1.75 2.51 1.36", "doubts": ["Some of these results are doubtful; see the notes after them."], "notes_on_the_results": {"doubts": ["Some of the density's maxima lie between the atoms, and their electrons count in no Bader charge.", "At 4.95 Å, the correction to the densest mesh is over half the size of r²SCAN's binding energy, and a denser one could change it again. The methods share that correction, so their agreement doesn't test it."]}, "run_times": ["a reference's energy against its size, by r²SCAN in VASP, 3 runs (4 to 6 atoms): 88 to 1,612 s each on 32 vCPUs (AMD EPYC).", "a reference's energy against its size, by PBEsol in VASP (6 atoms): 805 s on 32 vCPUs (AMD EPYC).", "a reference's energy against its size, by RPBE in VASP (6 atoms): 822 s on 32 vCPUs (AMD EPYC).", "a relaxation by r²SCAN at the quick settings, in VASP, 23 runs (96 to 98 atoms): 474 to 9,982 s each on 32 vCPUs (AMD EPYC, Intel Xeon).", "the strained host, for its stiffness, by r²SCAN in VASP, 6 runs (6 atoms): 891 to 1,284 s each on 32 vCPUs (AMD EPYC).", "tests of the perfect cell for a distortion and a moment, by r²SCAN in VASP (96 atoms): 3,405 s on 32 vCPUs (Intel Xeon).", "a single point by r²SCAN at the final settings, and on a denser mesh with its density held, in VASP, 10 runs (96 to 98 atoms): 1,790 to 13,402 s each on 32 vCPUs (AMD EPYC, Intel Xeon).", "a search with the learned potential PET-MAD, 13 runs: 29 to 342 s each on 8 vCPUs (AMD EPYC, Intel Xeon).", "a single point by PBEsol at the final settings, in VASP, 6 runs (96 to 98 atoms): 470 to 1,301 s each on 32 vCPUs (AMD EPYC, Intel Xeon).", "a single point by RPBE at the final settings, in VASP, 6 runs (96 to 98 atoms): 765 to 2,076 s each on 32 vCPUs (AMD EPYC)."]}